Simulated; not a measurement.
{"formula": "NbRu6Al5", "space_group": "Cmmm", "property": "Bader charges", "method": {"name": "r²SCAN, with Bader's analysis of the density", "program": "our DFT code", "known_error": "In our tests on over 100 crystals, our DFT code's and VASP's mean charges of an element differed by 0.01 e in the median, and by about 0.3 e at most, in perchlorates, where our DFT code's match a calculation with all the electrons."}, "notes": ["A Bader charge is not an oxidation state: in a salt it's usually smaller, and in an alloy it also counts how the atoms share the space.", "Our own script averages the atoms' charges, and gives any maximum of the density on a bond between two like atoms of a non-metal or metalloid to those atoms.", "Electrons between the atoms, as in an electride, count as an atom's unless the density has a maximum there."], "structure": {"cell": {"a": 4.268, "b": 12.743, "c": 6.047}, "sites": [["Nb", "2a", 0, 0, 0], ["Ru", "4l", 0, 0.5, 0.2563], ["Ru", "8n", 0, 0.169, 0.2526], ["Al", "2d", 0, 0, 0.5], ["Al", "4i", 0, 0.3334, 0], ["Al", "4j", 0, 0.3344, 0.5]], "relaxed_in": "r²SCAN", "starting_structure": "a guess, made by putting other elements into a known structure and scaling its cell"}, "values": {"mean_charges_e": {"Nb": 1.37, "Ru": -1.89, "Al": 2.0}, "mean_basin_volumes_Å3": {"Nb": 11.8, "Ru": 21.0, "Al": 5.3}}, "ground_state": {"method": "r²SCAN", "program": "our DFT code", "energy_above_hull_meV_per_atom": 0, "magnetic_order": "none"}, "run_times": {"this_property": ["Our DFT code, r²SCAN single point with Bader charges (12 atoms, 540 k-points): 40 s on 4 vCPUs (AMD EPYC)."]}}